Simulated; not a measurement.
{"material": "Pna2₁ ZnSiN₂(010) on Ibam Ba₂ZnSb₂(010)", "family": "junctions of semiconductors and insulators", "design": {"substrate": "Ba2ZnSb2", "film": "ZnSiN2", "fit": 1}, "method": "One abrupt interface between two stoichiometric slabs in vacuum, at 0 K, with the film strained to the substrate. Indices are on the axes of each space group's standard setting. Each crystal was relaxed beforehand in r²SCAN+rVV10 in VASP. The learned potential PET-MAD ranked its faces and endings, and with D3 chose the arrangement, and but for magnetic metals and some other magnets set the film's thinning and inner displacements and each slab's far face, which DFT holds as they are. r²SCAN+rVV10 in our DFT code (PAW, 480 eV, dipole correction) relaxed up to 6 Å on each side of the interface, and the same atoms of each slab alone, for up to three pairs of endings. The values are those of the pair with the highest work of separation less the cost of its two cuts, which is the potential's less what the bare slabs gain in DFT. Band edges are those of the unstrained bulk crystals in HSE06, plus any spin–orbit shift from r²SCAN in VASP, lined up by the atoms' potentials in each slab's middle, and followed to the interface along any field there.", "check_against_measurements": {"summary": "The valence offsets were compared with published measurements on 103 pairs, whatever face was measured, and the conduction offsets on 40, many of them derived from measured gaps. They were 0.91 and 0.93 eV off (root mean square). Half of the valence offsets were within 0.38 eV, but 19 missed by over 1 eV, and the worst by 3.9 eV. Sorted afterwards, those with a face that is said to be made neutral by a partly filled plane, or with a warning of a field, did no better than predicting no change, and those with a gap of over 6 eV were about 1.2 eV off. The work and the dipole are unchecked. About a fifth of the library was added after this comparison: most of its magnets, ordered alloys and semimetals, every crystal of over 24 atoms, and those with Pr, Nd or a noble gas.", "properties": {"valence offset": {"bar": "missed, with a mean error in a change of 0.92 eV, against a bar of 0.35 and 1.76 for predicting no change", "least_change_taken_as_resolved": "0.95 eV"}, "conduction offset": {"bar": "missed, with a mean error in a change of 0.70 eV, against a bar of 0.35 and 1.42 for predicting no change", "least_change_taken_as_resolved": "0.95 eV"}}}, "known_limit": "Our DFT code often warns that a k-mesh, which is shifted off Γ, lacks the crystal's symmetry. For 107 bulk crystals with that warning, the HSE06 gaps were within 0.1 eV of VASP's. Its effect on the slabs is untested.", "warnings": ["Nothing tests how far the two crystals would react in time, or whether this interface could be grown. Other faces, endings or oxygen contents can give very different values."], "substrate": {"formula": "Ba2ZnSb2", "space_group": "Ibam", "lattice_lengths_A": [7.205, 14.174, 6.968], "face": "(010)", "cells_in_the_ending": 1, "outer_planes_before_relaxing": "Ba₂, Sb₂ at 0.4 Å, Zn₂ at 1.9 Å", "on_the_relaxed_bare_face": "each element's outermost atom lies at a depth of 0.0 Å for Ba, 0.3 Å for Sb and 1.9 Å for Zn", "hse06_gap_eV": 0.62, "r2scan_rvv10_gap_without_spin_orbit_coupling_eV": 0.56, "spin_orbit_coupling_included": true, "bare_ionisation_energy_eV": 3.01, "bare_electron_affinity_eV": 2.4}, "film": {"formula": "ZnSiN2", "space_group": "Pna2_1", "lattice_lengths_A": [5.229, 6.244, 5.019], "face": "(010)", "cells_in_the_ending": 1, "outer_planes_before_relaxing": "ZnSiN, N at 0.3 Å, ZnSiN at 1.7 Å, N at 1.9 Å", "on_the_relaxed_bare_face": "each element's outermost atom lies at a depth of 0.0 Å for N, 0.3 Å for Zn and 0.5 Å for Si", "note": "The lattice lengths are the unstrained crystal's, and the bare levels the strained film's.", "hse06_gap_eV": 4.88, "r2scan_rvv10_gap_without_spin_orbit_coupling_eV": 3.86, "spin_orbit_coupling_included": true, "bare_ionisation_energy_eV": 7.15, "bare_electron_affinity_eV": 2.27}, "fit": "2 cells of ZnSiN₂(010) on 1 of Ba₂ZnSb₂(010), with [10-1] along [001], in 50.2 Å² and 136 atoms; the film is strained by +0.4% and −4.8% in the plane and +1.9% along its normal", "values": {"valence_offset_eV": -2.29, "conduction_offset_eV": 1.97, "work_of_separation_J_per_m2": 1.11, "shortest_distance_across_A": 2.73, "interface_dipole_eV": 1.84, "alignment": "straddling (type I), with the lower conduction edge in Ba₂ZnSb₂ and the higher valence edge in Ba₂ZnSb₂"}, "standard_errors": {"work_of_separation_J_per_m2": 0.05, "valence_offset_eV": 0.06, "conduction_offset_eV": 0.06, "interface_dipole_eV": 0.01, "shortest_distance_across_A": 0.09}, "definitions": {"valence_offset_eV": "The film's valence edge less the substrate's.", "conduction_offset_eV": "The film's conduction edge less the substrate's.", "work_of_separation_J_per_m2": "The energy to part the interface into two relaxed slabs, with the film still strained.", "shortest_distance_across_A": "The shortest distance between an atom of the substrate and one of the film.", "interface_dipole_eV": "How far joining raises the film's levels against the substrate's, from where a common vacuum level puts them.", "standard_errors": "Rough allowances for tied endings, a field in a slab, charge in r²SCAN's bands or a semimetal's gap on the k-mesh. They aren't statistical, and leave out the method's own error."}, "search": ["the learned potential PET-MAD, with D3's dispersion, relaxed 32 placings of 2 pairs of endings, and has a work of separation of 1.09 J/m² for this one", "Ba₂ZnSb₂ ends, before relaxing and in one cell of its face, in Ba₂, Sb₂ at 0.4 Å, Zn₂ at 1.9 Å", "ZnSiN₂ ends, before relaxing and in one cell of its face, in ZnSiN, N at 0.3 Å, ZnSiN at 1.7 Å, N at 1.9 Å"], "other_endings": ["in the same DFT with ZnSiN₂ ending in another arrangement of the same planes, which ranks 0.01 J/m² behind: valence offset −2.42 eV, conduction offset +1.84 eV, dipole +1.83 eV and work of separation 1.02 J/m², with a bare ionisation energy of 7.26 eV for ZnSiN₂ and Zn–Sb nearest across (its joined cell's furthest atom, of Zn, moved 1.02 Å)", "another pair of endings ties with the first, in this ranking or in the potential's alone, so its values could have come first"], "bonding": "shortest distance across 2.73 Å (Si–Sb, the film's atom first); contacts within 1.17 times their covalent radii and 0.7 Å of both atoms' shortest: Si–Sb 4.0 per nm² at 2.73–2.76 Å, N–Ba 8.0 per nm² at 2.79–3.18 Å, Zn–Ba 4.0 per nm² at 2.99–3.00 Å", "structure": {"cell_A": [[6.968, 0.0, 0.0], [0.0, 7.205, 0.0], [0.0, 0.0, 60.48]], "symbols": "Ba Ba Sb Sb Zn Zn Sb Sb Ba Ba Ba Ba Sb Sb Zn Zn Sb Sb Ba Ba Ba Ba Sb Sb Zn Zn Sb Sb Ba Ba Ba Ba Sb Sb Zn Zn Sb Sb Ba Ba N Zn Si N N Si Zn N N Zn Si N N Si Zn N N Zn Si N N Si Zn N N Zn Si N N Si Zn N N Zn Si N N Si Zn N N Zn Si N N Si Zn N N Zn Si N N Si Zn N N Zn Si N N Si Zn N N Zn Si N N Si Zn N N Zn Si N N Si Zn N N Zn Si N N Si Zn N N Zn Si N N Si Zn N", "substrate_atoms": 40, "positions_from_the_learned_potential_A": [[0.0, 5.69, 7.8], [3.49, 1.53, 7.8], [3.49, 5.1, 8.14], [0.0, 2.13, 8.14], [1.75, 3.61, 9.71], [5.23, 3.61, 9.71], [3.49, 2.13, 11.23], [0.01, 5.09, 11.23], [0.01, 1.45, 11.64], [3.49, 5.76, 11.64], [3.48, 2.14, 14.81], [0.0, 5.07, 14.81], [0.0, 1.48, 15.19], [3.48, 5.73, 15.19], [5.23, 0.0, 16.75], [1.74, 0.0, 16.75], [0.0, 5.73, 18.32], [3.48, 1.48, 18.32], [3.48, 5.07, 18.69], [6.97, 2.14, 18.69], [0.0, 5.74, 21.9], [3.48, 1.46, 21.9], [3.48, 5.08, 22.27], [0.0, 2.12, 22.27], [1.74, 3.6, 23.84], [5.23, 3.6, 23.84], [3.48, 2.12, 25.4], [0.0, 5.08, 25.4], [6.97, 1.46, 25.78], [3.48, 5.74, 25.78], [3.48, 2.16, 28.97], [6.96, 5.02, 28.92], [6.94, 1.44, 29.34], [3.46, 5.76, 29.33], [5.18, 7.16, 30.92], [1.64, 7.18, 30.91], [6.95, 5.54, 32.32], [3.47, 1.48, 32.39], [3.26, 5.08, 32.83], [6.75, 2.11, 32.85], [0.35, 4.98, 52.68], [2.14, 4.38, 52.37], [6.47, 3.67, 52.19], [0.04, 2.09, 52.3], [5.24, 3.89, 51.05], [4.46, 5.43, 50.88], [0.43, 6.0, 50.96], [5.57, 6.76, 50.7], [6.96, 1.71, 49.45], [6.22, 3.59, 49.24], [5.67, 0.55, 49.28], [0.7, 5.0, 49.13], [5.92, 6.79, 47.86], [3.93, 2.35, 47.7], [4.46, 5.4, 47.7], [5.2, 3.52, 47.53], [0.34, 4.95, 46.29], [2.19, 4.17, 46.1], [6.19, 3.63, 46.12], [0.02, 2.11, 45.93], [5.24, 3.91, 44.69], [4.45, 5.43, 44.51], [0.44, 5.97, 44.53], [5.57, 6.75, 44.34], [6.95, 1.72, 43.1], [6.19, 3.6, 42.92], [5.67, 0.55, 42.93], [0.69, 4.99, 42.76], [5.92, 6.79, 41.51], [3.93, 2.35, 41.33], [4.45, 5.4, 41.34], [5.2, 3.52, 41.16], [0.34, 4.96, 39.91], [2.18, 4.17, 39.75], [6.19, 3.63, 39.76], [0.02, 2.1, 39.6], [5.26, 3.9, 38.32], [4.45, 5.42, 38.2], [0.44, 5.97, 38.13], [5.55, 6.76, 38.0], [6.94, 1.72, 36.79], [6.24, 3.54, 36.51], [5.65, 0.56, 36.58], [0.67, 4.98, 36.3], [5.91, 6.85, 35.16], [3.95, 2.43, 34.96], [4.84, 5.29, 35.36], [5.22, 3.52, 34.73], [3.84, 1.37, 52.68], [5.63, 0.77, 52.37], [2.98, 0.07, 52.19], [3.53, 5.69, 52.3], [1.75, 0.29, 51.05], [0.98, 1.83, 50.88], [3.91, 2.39, 50.96], [2.09, 3.15, 50.7], [3.48, 5.31, 49.45], [2.74, 7.19, 49.24], [2.19, 4.15, 49.28], [4.18, 1.4, 49.13], [2.44, 3.19, 47.86], [0.44, 5.95, 47.7], [0.98, 1.79, 47.7], [1.72, 7.12, 47.53], [3.83, 1.35, 46.29], [5.67, 0.57, 46.1], [2.7, 0.03, 46.12], [3.5, 5.71, 45.93], [1.76, 0.31, 44.69], [0.96, 1.83, 44.51], [3.93, 2.37, 44.53], [2.09, 3.15, 44.34], [3.46, 5.32, 43.1], [2.71, 7.2, 42.92], [2.18, 4.15, 42.93], [4.18, 1.39, 42.76], [2.44, 3.19, 41.51], [0.44, 5.95, 41.33], [0.97, 1.79, 41.34], [1.72, 7.12, 41.16], [3.82, 1.36, 39.91], [5.67, 0.57, 39.75], [2.71, 0.02, 39.76], [3.5, 5.7, 39.6], [1.77, 0.3, 38.33], [0.97, 1.82, 38.2], [3.91, 2.39, 38.16], [2.06, 3.16, 37.97], [3.46, 5.3, 36.78], [2.77, 7.14, 36.55], [2.17, 4.16, 36.54], [4.17, 1.4, 36.36], [2.42, 3.21, 35.11], [0.47, 6.11, 34.95], [1.34, 1.64, 35.37], [1.81, 7.1, 34.81]], "relaxed_positions_A": [[0.0, 5.69, 7.8], [3.49, 1.53, 7.8], [3.49, 5.1, 8.14], [0.0, 2.13, 8.14], [1.75, 3.61, 9.71], [5.23, 3.61, 9.71], [3.49, 2.13, 11.23], [0.01, 5.09, 11.23], [0.01, 1.45, 11.64], [3.49, 5.76, 11.64], [3.48, 2.14, 14.81], [0.0, 5.07, 14.81], [0.0, 1.48, 15.19], [3.48, 5.73, 15.19], [5.23, 0.0, 16.75], [1.74, 0.0, 16.75], [0.0, 5.73, 18.32], [3.48, 1.48, 18.32], [3.48, 5.07, 18.69], [6.97, 2.14, 18.69], [0.0, 5.74, 21.9], [3.48, 1.46, 21.9], [3.48, 5.08, 22.27], [0.0, 2.12, 22.27], [1.74, 3.6, 23.84], [5.23, 3.6, 23.84], [3.48, 2.12, 25.4], [0.0, 5.08, 25.4], [6.97, 1.46, 25.78], [3.48, 5.74, 25.78], [3.45, 2.13, 28.98], [6.94, 5.06, 28.93], [6.94, 1.47, 29.34], [3.45, 5.75, 29.34], [5.18, 7.18, 30.91], [1.64, 7.2, 30.91], [6.94, 5.56, 32.32], [3.47, 1.51, 32.39], [3.28, 5.13, 32.82], [6.77, 2.13, 32.85], [0.35, 4.98, 52.71], [2.14, 4.38, 52.39], [6.47, 3.67, 52.22], [0.04, 2.09, 52.32], [5.24, 3.89, 51.07], [4.47, 5.43, 50.9], [0.43, 6.0, 50.98], [5.57, 6.76, 50.72], [6.96, 1.71, 49.48], [6.22, 3.59, 49.27], [5.67, 0.55, 49.31], [0.7, 5.0, 49.15], [5.92, 6.79, 47.88], [3.93, 2.35, 47.72], [4.46, 5.4, 47.72], [5.2, 3.52, 47.55], [0.35, 4.95, 46.31], [2.19, 4.17, 46.12], [6.19, 3.63, 46.14], [0.02, 2.11, 45.96], [5.24, 3.91, 44.72], [4.45, 5.43, 44.53], [0.44, 5.97, 44.55], [5.57, 6.75, 44.36], [6.95, 1.72, 43.12], [6.2, 3.6, 42.95], [5.67, 0.55, 42.95], [0.69, 4.99, 42.78], [5.92, 6.79, 41.53], [3.93, 2.35, 41.36], [4.45, 5.4, 41.36], [5.2, 3.52, 41.19], [0.34, 4.96, 39.93], [2.18, 4.17, 39.75], [6.2, 3.63, 39.77], [0.02, 2.1, 39.62], [5.27, 3.9, 38.34], [4.45, 5.41, 38.21], [0.44, 5.97, 38.14], [5.55, 6.76, 38.01], [6.94, 1.7, 36.8], [6.24, 3.53, 36.51], [5.65, 0.56, 36.59], [0.67, 4.98, 36.31], [5.9, 6.85, 35.17], [3.94, 2.42, 34.95], [4.83, 5.28, 35.37], [5.23, 3.5, 34.74], [3.84, 1.37, 52.71], [5.63, 0.77, 52.39], [2.98, 0.07, 52.22], [3.53, 5.69, 52.32], [1.76, 0.29, 51.07], [0.98, 1.83, 50.9], [3.91, 2.39, 50.98], [2.09, 3.15, 50.72], [3.48, 5.31, 49.48], [2.74, 7.19, 49.27], [2.19, 4.15, 49.31], [4.18, 1.39, 49.15], [2.44, 3.19, 47.88], [0.44, 5.95, 47.72], [0.98, 1.79, 47.72], [1.72, 7.12, 47.55], [3.83, 1.35, 46.31], [5.67, 0.57, 46.12], [2.71, 0.03, 46.14], [3.5, 5.71, 45.96], [1.76, 0.31, 44.72], [0.96, 1.83, 44.53], [3.93, 2.37, 44.55], [2.09, 3.15, 44.36], [3.46, 5.32, 43.12], [2.71, 7.2, 42.95], [2.19, 4.15, 42.95], [4.18, 1.38, 42.78], [2.44, 3.19, 41.53], [0.44, 5.95, 41.36], [0.97, 1.79, 41.36], [1.72, 7.12, 41.19], [3.82, 1.36, 39.94], [5.67, 0.57, 39.76], [2.71, 0.02, 39.78], [3.5, 5.7, 39.62], [1.77, 0.29, 38.35], [0.97, 1.82, 38.21], [3.92, 2.38, 38.16], [2.06, 3.16, 37.99], [3.46, 5.28, 36.79], [2.78, 7.13, 36.55], [2.16, 4.15, 36.54], [4.16, 1.4, 36.38], [2.42, 3.21, 35.11], [0.46, 6.11, 34.94], [1.35, 1.62, 35.37], [1.82, 7.08, 34.82]], "largest_force_eV_per_A": 0.07}, "run_times": ["structure search with the learned potential PET-MAD and D3 (136 atoms): 422 s on 16 vCPUs (AMD EPYC).", "r²SCAN+rVV10 potentials and edges of a bulk crystal in our DFT code, 2 runs (10 to 16 atoms): 5 to 10 s each on 16 vCPUs (AMD EPYC).", "HSE06 band edges of a bulk crystal in our DFT code, 2 runs (10 to 16 atoms): 12 to 20 s each on 16 vCPUs (AMD EPYC, Intel Xeon).", "r²SCAN+rVV10 relaxation of a slab in our DFT code, 5 runs (40 to 136 atoms): 45 to 615 s each on 16 vCPUs (Intel Xeon).", "r²SCAN+rVV10 single point of a slab in our DFT code, 5 runs (40 to 136 atoms): 55 to 534 s each on 16 vCPUs (Intel Xeon)."]}